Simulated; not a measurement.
{"material": "I4/m CsAgO(101) on I-42d MgGeP₂(100)", "family": "junctions of semiconductors and insulators", "design": {"substrate": "MgGeP2", "film": "CsAgO", "fit": 1}, "method": "One abrupt interface between two stoichiometric slabs in vacuum, at 0 K, with the film strained to the substrate. Indices are on the axes of each space group's standard setting. Each crystal was relaxed beforehand in r²SCAN+rVV10 in VASP. The learned potential PET-MAD ranked its faces and endings, and with D3 chose the arrangement, and but for magnetic metals and some other magnets set the film's thinning and inner displacements and each slab's far face, which DFT holds as they are. r²SCAN+rVV10 in our DFT code (PAW, 480 eV, dipole correction) relaxed up to 6 Å on each side of the interface, and the same atoms of each slab alone, for up to three pairs of endings. The values are those of the pair with the highest work of separation less the cost of its two cuts, which is the potential's less what the bare slabs gain in DFT. Band edges are those of the unstrained bulk crystals in HSE06, plus any spin–orbit shift from r²SCAN in VASP, lined up by the atoms' potentials in each slab's middle, and followed to the interface along any field there.", "check_against_measurements": {"summary": "The valence offsets were compared with published measurements on 103 pairs, whatever face was measured, and the conduction offsets on 40, many of them derived from measured gaps. They were 0.91 and 0.93 eV off (root mean square). Half of the valence offsets were within 0.38 eV, but 19 missed by over 1 eV, and the worst by 3.9 eV. Sorted afterwards, those with a face that is said to be made neutral by a partly filled plane, or with a warning of a field, did no better than predicting no change, and those with a gap of over 6 eV were about 1.2 eV off. The work and the dipole are unchecked. About a fifth of the library was added after this comparison: most of its magnets, ordered alloys and semimetals, every crystal of over 24 atoms, and those with Pr, Nd or a noble gas.", "properties": {"valence offset": {"bar": "missed, with a mean error in a change of 0.92 eV, against a bar of 0.35 and 1.76 for predicting no change", "least_change_taken_as_resolved": "0.95 eV"}, "conduction offset": {"bar": "missed, with a mean error in a change of 0.70 eV, against a bar of 0.35 and 1.42 for predicting no change", "least_change_taken_as_resolved": "0.95 eV"}}}, "warnings": ["Nothing tests how far the two crystals would react in time, or whether this interface could be grown. Other faces, endings or oxygen contents can give very different values."], "caution": "Some of these results are doubtful; see the notes after them.", "substrate": {"formula": "MgGeP2", "space_group": "I-42d", "lattice_lengths_A": [5.746, 5.746, 10.588], "face": "(100)", "cells_in_the_ending": 1, "outer_planes_before_relaxing": "P₂, Mg₂Ge₂ at 1.4 Å, P₃ at 2.8 Å (the cut goes through a plane of P₄, and leaves it partly filled, with P₂)", "on_the_relaxed_bare_face": "each element's outermost atom lies at a depth of 0.0 Å for P, 1.4 Å for Ge and 1.6 Å for Mg", "hse06_gap_eV": 2.09, "r2scan_rvv10_gap_without_spin_orbit_coupling_eV": 1.67, "spin_orbit_coupling_included": true, "bare_ionisation_energy_eV": 5.74, "bare_electron_affinity_eV": 3.66}, "film": {"formula": "CsAgO", "space_group": "I4/m", "lattice_lengths_A": [10.12, 10.12, 6.149], "face": "(101)", "cells_in_the_ending": 1, "outer_planes_before_relaxing": "Cs, O at 1.1 Å, CsAg₂ at 1.8 Å, O₂ at 2.6 Å (the cut goes through a plane of Cs₂, and leaves it partly filled, with Cs)", "on_the_relaxed_bare_face": "each element's outermost atom lies at a depth of 0.0 Å for Cs, 1.2 Å for O and 1.8 Å for Ag", "note": "The lattice lengths are the unstrained crystal's, and the bare levels the strained film's.", "hse06_gap_eV": 2.73, "r2scan_rvv10_gap_without_spin_orbit_coupling_eV": 1.8, "spin_orbit_coupling_included": true, "bare_ionisation_energy_eV": 3.44, "bare_electron_affinity_eV": 0.71}, "fit": "2 cells of CsAgO(101) on 2 of MgGeP₂(100), with [010] along [001], in 121.7 Å² and 208 atoms; the film is strained by +4.6% and −3.0% in the plane and −0.1% along its normal", "values": {"valence_offset_eV": 0.22, "conduction_offset_eV": 0.87, "work_of_separation_J_per_m2": 0.81, "shortest_distance_across_A": 1.76, "interface_dipole_eV": -2.08, "alignment": "staggered (type II), with the lower conduction edge in MgGeP₂ and the higher valence edge in CsAgO"}, "standard_errors": {}, "definitions": {"valence_offset_eV": "The film's valence edge less the substrate's.", "conduction_offset_eV": "The film's conduction edge less the substrate's.", "work_of_separation_J_per_m2": "The energy to part the interface into two relaxed slabs, with the film still strained.", "shortest_distance_across_A": "The shortest distance between an atom of the substrate and one of the film.", "interface_dipole_eV": "How far joining raises the film's levels against the substrate's, from where a common vacuum level puts them."}, "search": ["the learned potential PET-MAD, with D3's dispersion, relaxed 128 placings of 4 pairs of endings, and has a work of separation of 0.81 J/m² for this one", "MgGeP₂ ends, before relaxing and in one cell of its face, in P₂, Mg₂Ge₂ at 1.4 Å, P₃ at 2.8 Å (the cut goes through a plane of P₄, and leaves it partly filled, with P₂)", "CsAgO ends, before relaxing and in one cell of its face, in Cs, O at 1.1 Å, CsAg₂ at 1.8 Å, O₂ at 2.6 Å (the cut goes through a plane of Cs₂, and leaves it partly filled, with Cs)"], "other_endings": ["in the same DFT with CsAgO ending in another arrangement of the same planes, which ranks 0.16 J/m² behind: valence offset +0.07 eV, conduction offset +0.72 eV, dipole −2.18 eV and work of separation 0.65 J/m², with a bare ionisation energy of 3.49 eV for CsAgO and O–Mg nearest across (its joined cell's furthest atom, of O, moved 1.86 Å; less sure, for a rearranged joined cell and the start of a reaction or of mixing)", "in the same DFT with MgGeP₂ ending in P₂, Mg₂Ge₂ at 1.6 Å, P₃ at 3.0 Å (the cut goes through a plane of P₃, and leaves it partly filled, with P₂), which ranks 0.35 J/m² behind: valence offset −0.25 eV, conduction offset +0.39 eV, dipole −2.70 eV and work of separation 0.58 J/m², with a bare ionisation energy of 5.88 eV for MgGeP₂ and O–Mg nearest across (its joined cell's furthest atom, of P, moved 2.07 Å; less sure, for states deep in a bare slab's gap, a rearranged joined cell and a rearranged bare slab)"], "bonding": "shortest distance across 1.76 Å (O–Ge, the film's atom first); contacts within 1.17 times their covalent radii and 0.7 Å of both atoms' shortest: O–Ge 0.8 per nm² at 1.76 Å, O–Mg 0.8 per nm² at 1.90 Å, Ag–P 1.6 per nm² at 2.35–2.69 Å, Cs–P 6.6 per nm² at 3.36–3.94 Å, Cs–Ge 1.6 per nm² at 3.67–4.09 Å, Cs–Mg 2.5 per nm² at 3.68–3.90 Å", "structure": {"cell_A": [[0.0, 10.588, 0.0], [-11.491, 0.0, 0.0], [0.0, 0.0, 56.0]], "symbols": "P P Mg Mg Ge Ge P P P P Mg Mg Ge Ge P P P P Mg Mg Ge Ge P P P P Mg Mg Ge Ge P P P P Mg Mg Ge Ge P P P P Mg Mg Ge Ge P P P P Mg Mg Ge Ge P P P P Mg Mg Ge Ge P P P P Mg Mg Ge Ge P P P P Mg Mg Ge Ge P P P P Mg Mg Ge Ge P P P P Mg Mg Ge Ge P P P P Mg Mg Ge Ge P P P P Mg Mg Ge Ge P P Cs O Cs Ag Ag O O Ag Ag Cs O Cs Cs O Cs Ag Ag O O Ag Ag Cs O Cs Cs O Cs Ag Ag O O Ag Ag Cs O Cs Cs O Cs Ag Ag O O Ag Ag Cs O Cs Cs O Cs Ag Ag O O Ag Ag Cs O Cs Cs O Cs Ag Ag O O Ag Ag Cs O Cs Cs O Cs Ag Ag O O Ag Ag Cs O Cs Cs O Cs Ag Ag O O Ag Ag Cs O Cs", "substrate_atoms": 112, "positions_from_the_learned_potential_A": [[-1.85, 5.69, 7.14], [-3.51, 4.25, 7.32], [-0.48, 0.74, 8.99], [-2.57, 7.46, 8.77], [-11.46, 5.06, 8.64], [-2.41, 2.54, 8.58], [-1.25, 3.84, 10.13], [-4.02, 1.38, 9.94], [-4.59, 6.67, 9.94], [-1.44, 9.28, 10.15], [-2.9, 5.29, 11.44], [-11.32, 2.52, 11.61], [-2.91, 10.59, 11.46], [-11.49, 7.96, 11.48], [-4.31, 9.26, 12.75], [-1.26, 6.62, 12.92], [-1.61, 1.32, 12.92], [-4.31, 3.97, 13.09], [0.0, 0.0, 14.35], [-2.87, 7.94, 14.35], [0.0, 5.29, 14.35], [-2.87, 2.65, 14.35], [-1.44, 3.97, 15.62], [-4.14, 1.32, 15.79], [-4.48, 6.62, 15.79], [-1.44, 9.26, 15.96], [-2.87, 5.29, 17.23], [0.0, 2.65, 17.23], [-2.87, 0.0, 17.23], [0.0, 7.94, 17.23], [-4.31, 9.26, 18.49], [-1.26, 6.62, 18.66], [-1.61, 1.32, 18.66], [-4.31, 3.97, 18.84], [0.0, 0.0, 20.1], [-2.87, 7.94, 20.1], [0.0, 5.29, 20.1], [-2.87, 2.65, 20.1], [-1.44, 3.97, 21.36], [-4.14, 1.32, 21.54], [-4.48, 6.62, 21.54], [-1.5, 9.34, 21.66], [-2.91, 5.28, 22.91], [-11.44, 2.68, 23.08], [-2.88, 0.02, 23.04], [-0.06, 7.97, 22.82], [-4.49, 9.57, 24.42], [-1.61, 7.0, 24.29], [-1.39, 1.03, 24.56], [-4.27, 3.55, 24.13], [-5.42, 1.59, 25.71], [-3.51, 7.96, 26.23], [-5.37, 4.94, 25.6], [-2.95, 2.38, 25.76], [-1.96, 4.26, 26.87], [-3.67, 5.59, 27.13], [-7.59, 5.69, 7.14], [-9.25, 4.25, 7.32], [-6.23, 0.74, 8.99], [-8.32, 7.46, 8.77], [-5.71, 5.06, 8.64], [-8.16, 2.54, 8.58], [-6.99, 3.84, 10.13], [-9.76, 1.38, 9.94], [-10.33, 6.67, 9.94], [-7.19, 9.28, 10.15], [-8.64, 5.29, 11.44], [-5.58, 2.52, 11.61], [-8.65, 10.59, 11.46], [-5.74, 7.96, 11.48], [-10.06, 9.26, 12.75], [-7.01, 6.62, 12.92], [-7.36, 1.32, 12.92], [-10.06, 3.97, 13.09], [-5.75, 0.0, 14.35], [-8.62, 7.94, 14.35], [-5.75, 5.29, 14.35], [-8.62, 2.65, 14.35], [-7.18, 3.97, 15.62], [-9.88, 1.32, 15.79], [-10.23, 6.62, 15.79], [-7.18, 9.26, 15.96], [-8.62, 5.29, 17.23], [-5.75, 2.65, 17.23], [-8.62, 0.0, 17.23], [-5.75, 7.94, 17.23], [-10.06, 9.26, 18.49], [-7.01, 6.62, 18.66], [-7.36, 1.32, 18.66], [-10.06, 3.97, 18.84], [-5.75, 0.0, 20.1], [-8.62, 7.94, 20.1], [-5.75, 5.29, 20.1], [-8.62, 2.65, 20.1], [-7.18, 3.97, 21.36], [-9.88, 1.32, 21.54], [-10.23, 6.62, 21.54], [-7.15, 9.27, 21.74], [-8.49, 5.39, 22.97], [-6.04, 2.36, 22.84], [-8.65, 10.56, 22.96], [-5.69, 8.01, 23.06], [-9.93, 9.01, 24.13], [-6.77, 6.6, 24.64], [-7.66, 1.32, 24.6], [-10.16, 4.39, 24.68], [-0.48, 9.17, 25.5], [-9.17, 6.97, 25.51], [-0.4, 5.69, 25.77], [-8.78, 2.96, 25.93], [-6.76, 3.64, 26.96], [-11.04, 7.34, 27.16], [-1.54, 4.95, 48.86], [-3.32, 3.39, 47.62], [-9.79, 3.26, 47.14], [-4.5, 1.83, 47.08], [-4.52, 4.86, 46.9], [-0.01, 5.59, 46.44], [-11.44, 1.04, 46.11], [-1.18, 7.06, 45.59], [-1.17, 10.1, 45.46], [-1.65, 3.2, 45.19], [-8.11, 3.26, 44.8], [-9.94, 5.34, 43.63], [-9.88, 1.2, 43.56], [-0.22, 3.28, 42.45], [-6.76, 3.28, 42.0], [-1.41, 1.79, 41.71], [-1.42, 4.77, 41.71], [-2.62, 0.3, 40.97], [-2.63, 6.25, 40.96], [-3.83, 1.78, 40.22], [-3.84, 4.76, 40.21], [-9.98, 3.27, 39.93], [-5.03, 3.27, 39.47], [-1.07, 0.05, 38.34], [-1.08, 6.49, 38.34], [-8.61, 3.28, 37.2], [-3.66, 3.28, 36.75], [-9.81, 1.79, 36.46], [-9.81, 4.77, 36.46], [-11.01, 0.3, 35.72], [-11.02, 6.25, 35.7], [-0.74, 1.78, 34.97], [-0.74, 4.76, 34.96], [-6.88, 3.27, 34.68], [-1.93, 3.27, 34.22], [-3.66, 5.26, 33.03], [-3.65, 1.21, 33.07], [-5.69, 3.18, 32.08], [-10.97, 4.69, 29.55], [-1.12, 7.24, 31.29], [-1.12, 10.09, 31.24], [-2.24, 5.76, 30.51], [-2.37, 0.86, 30.39], [-8.49, 1.36, 28.8], [-7.46, 5.09, 28.69], [-3.85, 3.28, 29.74], [-9.62, 2.34, 27.34], [-0.48, 1.11, 28.15], [-7.29, 10.24, 48.86], [-9.06, 8.68, 47.62], [-4.05, 8.55, 47.14], [-10.25, 7.12, 47.08], [-10.27, 10.15, 46.9], [-5.76, 0.29, 46.44], [-5.69, 6.33, 46.11], [-6.93, 1.77, 45.59], [-6.92, 4.81, 45.46], [-7.39, 8.49, 45.19], [-2.37, 8.56, 44.8], [-4.2, 0.05, 43.63], [-4.14, 6.5, 43.56], [-5.97, 8.58, 42.45], [-1.01, 8.57, 42.0], [-7.16, 7.08, 41.71], [-7.16, 10.07, 41.71], [-8.37, 5.6, 40.97], [-8.38, 0.95, 40.96], [-9.58, 7.07, 40.22], [-9.58, 10.05, 40.21], [-4.23, 8.56, 39.93], [-10.78, 8.56, 39.47], [-6.82, 5.35, 38.34], [-6.83, 1.2, 38.34], [-2.87, 8.58, 37.2], [-9.4, 8.57, 36.75], [-4.06, 7.08, 36.46], [-4.06, 10.07, 36.46], [-5.27, 5.6, 35.72], [-5.28, 0.95, 35.7], [-6.48, 7.07, 34.97], [-6.49, 10.05, 34.96], [-1.14, 8.56, 34.68], [-7.68, 8.56, 34.22], [-9.47, 0.19, 33.05], [-9.53, 6.5, 33.14], [-11.35, 8.68, 32.05], [-6.08, 8.4, 31.34], [-6.68, 1.68, 31.11], [-6.9, 4.65, 31.34], [-7.61, 0.12, 30.17], [-8.01, 6.13, 30.45], [-3.15, 7.1, 29.18], [-3.3, 10.04, 29.23], [-9.48, 8.52, 29.89], [-4.06, 8.64, 27.96], [-6.75, 9.29, 27.37]], "relaxed_positions_A": [[-1.85, 5.69, 7.14], [-3.51, 4.25, 7.32], [-0.48, 0.74, 8.99], [-2.57, 7.46, 8.77], [-11.46, 5.06, 8.64], [-2.41, 2.54, 8.58], [-1.25, 3.84, 10.13], [-4.02, 1.38, 9.94], [-4.59, 6.67, 9.94], [-1.44, 9.28, 10.15], [-2.9, 5.29, 11.44], [-11.32, 2.52, 11.61], [-2.91, 10.59, 11.46], [-11.49, 7.96, 11.48], [-4.31, 9.26, 12.75], [-1.26, 6.62, 12.92], [-1.61, 1.32, 12.92], [-4.31, 3.97, 13.09], [0.0, 0.0, 14.35], [-2.87, 7.94, 14.35], [0.0, 5.29, 14.35], [-2.87, 2.65, 14.35], [-1.44, 3.97, 15.62], [-4.14, 1.32, 15.79], [-4.48, 6.62, 15.79], [-1.44, 9.26, 15.96], [-2.87, 5.29, 17.23], [0.0, 2.65, 17.23], [-2.87, 0.0, 17.23], [0.0, 7.94, 17.23], [-4.31, 9.26, 18.49], [-1.26, 6.62, 18.66], [-1.61, 1.32, 18.66], [-4.31, 3.97, 18.84], [0.0, 0.0, 20.1], [-2.87, 7.94, 20.1], [0.0, 5.29, 20.1], [-2.87, 2.65, 20.1], [-1.44, 3.97, 21.36], [-4.14, 1.32, 21.54], [-4.48, 6.62, 21.54], [-1.49, 9.33, 21.66], [-2.92, 5.28, 22.91], [-11.46, 2.65, 23.09], [-2.88, 0.01, 23.04], [-0.05, 7.97, 22.84], [-4.47, 9.53, 24.38], [-1.6, 6.98, 24.29], [-1.41, 1.04, 24.57], [-4.27, 3.55, 24.13], [-5.48, 1.68, 25.83], [-3.4, 7.96, 26.18], [-5.37, 4.99, 25.56], [-2.98, 2.4, 25.78], [-1.98, 4.27, 26.89], [-3.71, 5.59, 27.13], [-7.59, 5.69, 7.14], [-9.25, 4.25, 7.32], [-6.23, 0.74, 8.99], [-8.32, 7.46, 8.77], [-5.71, 5.06, 8.64], [-8.16, 2.54, 8.58], [-6.99, 3.84, 10.13], [-9.76, 1.38, 9.94], [-10.33, 6.67, 9.94], [-7.19, 9.28, 10.15], [-8.64, 5.29, 11.44], [-5.58, 2.52, 11.61], [-8.65, 10.59, 11.46], [-5.74, 7.96, 11.48], [-10.06, 9.26, 12.75], [-7.01, 6.62, 12.92], [-7.36, 1.32, 12.92], [-10.06, 3.97, 13.09], [-5.75, 0.0, 14.35], [-8.62, 7.94, 14.35], [-5.75, 5.29, 14.35], [-8.62, 2.65, 14.35], [-7.18, 3.97, 15.62], [-9.88, 1.32, 15.79], [-10.23, 6.62, 15.79], [-7.18, 9.26, 15.96], [-8.62, 5.29, 17.23], [-5.75, 2.65, 17.23], [-8.62, 0.0, 17.23], [-5.75, 7.94, 17.23], [-10.06, 9.26, 18.49], [-7.01, 6.62, 18.66], [-7.36, 1.32, 18.66], [-10.06, 3.97, 18.84], [-5.75, 0.0, 20.1], [-8.62, 7.94, 20.1], [-5.75, 5.29, 20.1], [-8.62, 2.65, 20.1], [-7.18, 3.97, 21.36], [-9.88, 1.32, 21.54], [-10.23, 6.62, 21.54], [-7.16, 9.27, 21.72], [-8.51, 5.38, 22.96], [-6.03, 2.35, 22.86], [-8.63, 10.56, 22.97], [-5.7, 8.03, 23.04], [-9.91, 9.03, 24.16], [-6.81, 6.6, 24.56], [-7.67, 1.32, 24.63], [-10.19, 4.38, 24.65], [-0.46, 9.18, 25.54], [-9.16, 6.97, 25.55], [-0.4, 5.66, 25.8], [-8.79, 2.99, 25.95], [-6.8, 3.75, 26.94], [-11.06, 7.31, 27.18], [-1.54, 4.96, 48.89], [-3.32, 3.4, 47.66], [-9.79, 3.27, 47.17], [-4.5, 1.84, 47.12], [-4.52, 4.87, 46.94], [-0.01, 5.6, 46.48], [-11.44, 1.05, 46.15], [-1.18, 7.08, 45.63], [-1.17, 10.12, 45.5], [-1.64, 3.21, 45.22], [-8.11, 3.28, 44.84], [-9.94, 5.35, 43.67], [-9.88, 1.22, 43.6], [-0.22, 3.3, 42.49], [-6.75, 3.29, 42.03], [-1.41, 1.8, 41.75], [-1.41, 4.79, 41.74], [-2.62, 0.32, 41.0], [-2.63, 6.26, 40.99], [-3.83, 1.79, 40.25], [-3.84, 4.78, 40.25], [-9.98, 3.28, 39.97], [-5.03, 3.28, 39.51], [-1.07, 0.07, 38.38], [-1.08, 6.5, 38.37], [-8.61, 3.3, 37.24], [-3.66, 3.29, 36.78], [-9.81, 1.8, 36.5], [-9.81, 4.79, 36.49], [-11.01, 0.32, 35.75], [-11.02, 6.26, 35.74], [-0.73, 1.79, 35.0], [-0.74, 4.78, 35.0], [-6.88, 3.28, 34.72], [-1.93, 3.28, 34.26], [-3.68, 5.25, 33.1], [-3.69, 1.27, 33.11], [-5.77, 3.17, 32.05], [-11.02, 4.68, 29.67], [-1.1, 7.28, 31.36], [-1.13, 10.12, 31.29], [-2.22, 5.78, 30.59], [-2.39, 0.88, 30.44], [-8.47, 1.35, 28.74], [-7.45, 5.19, 28.67], [-3.78, 3.33, 29.8], [-9.64, 2.38, 27.35], [-0.52, 1.14, 28.19], [-7.29, 10.26, 48.89], [-9.06, 8.7, 47.66], [-4.05, 8.56, 47.17], [-10.25, 7.14, 47.12], [-10.26, 10.17, 46.94], [-5.75, 0.31, 46.48], [-5.69, 6.35, 46.15], [-6.92, 1.78, 45.63], [-6.92, 4.82, 45.5], [-7.39, 8.51, 45.22], [-2.36, 8.57, 44.84], [-4.19, 0.06, 43.67], [-4.14, 6.51, 43.6], [-5.96, 8.59, 42.49], [-1.01, 8.58, 42.03], [-7.16, 7.1, 41.75], [-7.16, 10.08, 41.74], [-8.37, 5.61, 41.0], [-8.38, 0.97, 40.99], [-9.58, 7.09, 40.25], [-9.58, 10.07, 40.25], [-4.23, 8.58, 39.97], [-10.78, 8.57, 39.51], [-6.82, 5.36, 38.38], [-6.83, 1.21, 38.37], [-2.87, 8.59, 37.24], [-9.4, 8.58, 36.78], [-4.06, 7.1, 36.5], [-4.06, 10.08, 36.49], [-5.27, 5.61, 35.75], [-5.28, 0.97, 35.74], [-6.48, 7.09, 35.0], [-6.49, 10.07, 35.0], [-1.13, 8.58, 34.72], [-7.68, 8.57, 34.26], [-9.48, 0.18, 33.15], [-9.51, 6.53, 33.2], [-11.34, 8.74, 32.11], [-6.07, 8.45, 31.54], [-6.72, 1.66, 31.05], [-6.92, 4.68, 31.3], [-7.56, 0.08, 30.06], [-7.97, 6.22, 30.41], [-3.05, 7.13, 29.23], [-3.23, 10.06, 29.22], [-9.56, 8.56, 29.92], [-3.86, 8.68, 27.87], [-6.61, 9.1, 27.6]], "largest_force_eV_per_A": 0.043}, "notes_on_the_results": {"known_limit": "Our DFT code often warns that a k-mesh, which is shifted off Γ, lacks the crystal's symmetry. For 107 bulk crystals with that warning, the HSE06 gaps were within 0.1 eV of VASP's. Its effect on the slabs is untested. ", "warnings": ["MgGeP₂'s bare levels, and so the dipole, are those of its partly filled plane, and may be far from a real surface's. So may the line-up, where the crystals hardly bond.", "CsAgO's bare levels, and so the dipole, are those of its partly filled plane, and may be far from a real surface's. So may the line-up, where the crystals hardly bond.", "The joined cell has rearranged, moving an atom of Mg in MgGeP₂ by 1.7 Å and an atom of Cs in CsAgO by 2.6 Å, and another search could end elsewhere.", "The crystals have begun to react or mix, and the values include that. These atoms have lost at least half of their shortest bonds to their own crystal, and are bonded to the other: 1 Ag of CsAgO (from O to P) and 1 O of CsAgO (from Ag to Ge).", "Alone, the slab of CsAgO has rearranged, moving an atom of Cs by 3.8 Å. Its bare levels are that slab's, and the work is measured against it."]}, "run_times": ["structure search with the learned potential PET-MAD and D3 (208 atoms): 1,267 s on 16 vCPUs (AMD EPYC).", "r²SCAN+rVV10 potentials and edges of a bulk crystal in our DFT code, 2 runs (8 to 12 atoms): 5 to 8 s each on 16 vCPUs (AMD EPYC).", "HSE06 band edges of a bulk crystal in our DFT code, 2 runs (8 to 12 atoms): 10 to 19 s each on 16 vCPUs (AMD EPYC).", "r²SCAN+rVV10 relaxation of a slab in our DFT code, 7 runs (96 to 208 atoms): 161 to 1,439 s each on 16 vCPUs (AMD EPYC, Intel Xeon).", "r²SCAN+rVV10 single point of a slab in our DFT code, 7 runs (96 to 208 atoms): 66 to 323 s each on 16 vCPUs (AMD EPYC, Intel Xeon)."]}